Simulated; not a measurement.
{"property": "energy of slip along a plane", "host": "TaC", "host_structure": "rock-salt", "slip": "slip by 1/2[1 -1 0] on (1 1 1)", "series": ["The slip by 1/2[1 -1 0] on (1 1 1) in rock-salt crystals", "Slip in rock-salt TaC"], "definition": "It's the generalised stacking-fault energy: the excess over the perfect crystal, for each unit of area, as the crystal above a plane slips on that below. Its highest value is the unstable fault energy, and isn't a dislocation's Peierls barrier. On the straight path the atoms and the cell relax only along the normal. Its second half mirrors its first. On the free path they also relax sideways, at right angles to the vector. No atom relaxes along the vector, and the plane keeps its smallest cell, so a lower route may exist.", "method": "r²SCAN, with plane waves and PAW, in a leaning periodic cell of 18 atoms with no vacuum, and one slip plane in its 23 Å. The learned potential PET-MAD mapped 121 shifts, up to 1.1 Å to either side of the straight path. Its lowest route gave the free path's starts. The plane waves faded out smoothly about a cutoff of 390 eV, with Gaussian smearing of 0.2 eV, and energies are taken to zero width. It was relaxed on 10×10×1 (generalised) k-points, and its energy is on 18×18×2 (generalised). The DFT code's search for lower electronic states ran on each final structure, and included magnetic ones. PBEsol, RPBE and LDA repeated the highest points as single points on r²SCAN's structures, at 390, 390 and 390 eV. The structures were scaled by 0.995 for PBEsol, 1.008 for RPBE and 0.989 for LDA, which brings the pure host to that functional's own volume. There is no spin–orbit coupling, and no vibration or temperature. Neighbours are listed out to 2.72 Å, or to 1.22 times the nearest one's distance if that is more.", "known_errors": "The energy of slip hasn't been checked against measurements. Cells half as long again moved six curves' tops by 0.3% on average. A search on a wider grid, with about four times the points, found no lower unbroken path for any of 20 curves drawn at random.", "geometry_r2SCAN": {"vector_in_the_printed_cells_ang": [1.578, -2.732, 0.0], "its_length_ang": 3.155, "gap_between_the_atomic_planes_ang": 1.288}, "straight_path": {"highest_energy_mJ_per_m2": {"r2SCAN": 2632, "PBEsol": 2823, "RPBE": 2446, "LDA": 2926}, "agreement": "The methods agree on the sign. They span 480, or 18% of their mean size.", "its_share_of_the_vector": 0.5, "steepest_slope_r2SCAN_GPa": 35.0, "curve_r2SCAN": {"share_of_the_vector": [0.083, 0.167, 0.25, 0.333, 0.417, 0.5], "energy_mJ_per_m2": [421, 1305, 2045, 2441, 2593, 2632], "restoring_stress_GPa": [29.35, 34.03, 21.58, 9.48, 3.17, 0.0], "expansion_along_the_normal_ang": [0.04, 0.13, 0.24, 0.32, 0.38, 0.39], "shortest_distance_across_the_plane_ang": ["Ta–C 2.09", "Ta–C 2.05", "Ta–C 2.04", "Ta–C 2.05", "Ta–C 2.05", "Ta–C 2.05"]}, "at_the_highest_point_r2SCAN": {"on_the_coarser_mesh_mJ_per_m2": 2636, "nearest_inequivalent_atoms": [{"element": "Ta", "height_ang": -3.4, "neighbours_ang": "3 C at 2.230, 3 C at 2.244", "bader_charge_e": 1.98}, {"element": "C", "height_ang": -2.11, "neighbours_ang": "3 Ta at 2.177, 3 Ta at 2.230", "bader_charge_e": -2.04}, {"element": "Ta", "height_ang": -0.92, "neighbours_ang": "1 C at 2.052, 3 C at 2.177", "bader_charge_e": 1.7}, {"element": "C", "height_ang": 0.92, "neighbours_ang": "1 Ta at 2.052, 3 Ta at 2.185", "bader_charge_e": -1.74}, {"element": "Ta", "height_ang": 2.13, "neighbours_ang": "3 C at 2.185, 3 C at 2.235", "bader_charge_e": 2.06}, {"element": "C", "height_ang": 3.42, "neighbours_ang": "3 Ta at 2.216, 3 Ta at 2.235", "bader_charge_e": -1.99}], "cell_ang": [[3.155, 0.0, 0.0], [1.578, 2.732, 0.0], [-0.789, 1.366, 23.579]], "atoms_ang": ["C 3.155 1.822 0.724", "Ta 1.578 0.911 2.025", "C 1.578 2.732 3.309", "Ta 3.155 1.822 4.569", "C 1.578 0.911 5.882", "Ta 1.578 2.732 7.194", "C 3.155 1.822 8.480", "Ta 1.578 0.911 9.672", "C 2.366 1.366 11.511", "Ta 2.366 3.188 12.718", "C 0.789 2.277 14.013", "Ta 2.366 1.366 15.275", "C 2.366 3.188 16.586", "Ta 0.789 2.277 17.871", "C 2.366 1.366 19.155", "Ta 2.366 3.188 20.442", "C 0.789 2.277 21.733", "Ta 2.366 1.366 23.017"]}}, "free_path": {"highest_energy_mJ_per_m2": {"r2SCAN": 1651, "PBEsol": 1705, "RPBE": 1514, "LDA": 1761}, "agreement": "The methods agree on the sign. They span 247, or 15% of their mean size.", "its_share_of_the_vector": 0.27, "curve_r2SCAN": {"share_of_the_vector": [0.083, 0.167, 0.25, 0.27, 0.333, 0.417, 0.5, 0.583, 0.667, 0.75, 0.833, 0.917], "energy_mJ_per_m2": [405, 1168, 1637, 1651, 1438, 895, 607, 895, 1438, 1637, 1168, 405], "restoring_stress_GPa": [27.22, 27.11, 5.73, -1.35, -17.83, -19.34, 0.0, 19.34, 17.83, -5.73, -27.11, -27.22], "expansion_along_the_normal_ang": [0.04, 0.12, 0.21, 0.23, 0.26, 0.23, 0.21, 0.23, 0.26, 0.21, 0.12, 0.04], "move_to_the_side_ang": [0.04, 0.16, 0.41, 0.49, 0.71, 0.86, 0.91, 0.86, 0.71, 0.41, 0.16, 0.04], "shortest_distance_across_the_plane_ang": ["Ta–C 2.12", "Ta–C 2.12", "Ta–C 2.21", "Ta–C 2.21", "Ta–C 2.18", "Ta–C 2.21", "Ta–C 2.33", "Ta–C 2.21", "Ta–C 2.18", "Ta–C 2.21", "Ta–C 2.12", "Ta–C 2.12"]}, "at_the_highest_point_r2SCAN": {"on_the_coarser_mesh_mJ_per_m2": 1682, "nearest_inequivalent_atoms": [{"element": "Ta", "height_ang": -3.31, "neighbours_ang": "3 C at 2.227, 1 C at 2.236, 2 C at 2.245", "bader_charge_e": 2.0}, {"element": "C", "height_ang": -2.02, "neighbours_ang": "2 Ta at 2.181, 2 Ta at 2.226, 1 Ta at 2.236, 1 Ta at 2.251", "bader_charge_e": -2.02}, {"element": "Ta", "height_ang": -0.78, "neighbours_ang": "2 C at 2.181, 1 C at 2.207, 1 C at 2.241, 1 C at 2.251", "bader_charge_e": 1.83}, {"element": "C", "height_ang": 0.78, "neighbours_ang": "2 Ta at 2.205, 1 Ta at 2.241, 2 Ta at 2.261", "bader_charge_e": -1.82}, {"element": "Ta", "height_ang": 2.09, "neighbours_ang": "1 C at 2.203, 2 C at 2.208, 1 C at 2.241, 2 C at 2.261", "bader_charge_e": 2.0}, {"element": "C", "height_ang": 3.36, "neighbours_ang": "2 Ta at 2.208, 2 Ta at 2.215, 1 Ta at 2.228, 1 Ta at 2.241", "bader_charge_e": -2.01}], "cell_ang": [[3.155, 0.0, 0.0], [1.578, 2.732, 0.0], [0.85, -0.493, 23.417]], "atoms_ang": ["C 3.155 1.822 0.583", "Ta 1.579 0.912 1.880", "C 3.156 0.001 3.164", "Ta 3.151 1.820 4.434", "C 1.578 0.911 5.739", "Ta 3.167 0.007 7.042", "C 3.160 1.824 8.327", "Ta 1.533 0.885 9.567", "C 2.408 2.228 11.132", "Ta 4.026 1.341 12.438", "C 2.425 0.417 13.705", "Ta 2.416 2.233 14.973", "C 4.004 1.328 16.283", "Ta 2.431 0.420 17.567", "C 2.427 2.239 18.852", "Ta 4.003 1.327 20.138", "C 2.427 0.418 21.429", "Ta 2.428 2.240 22.715"]}}, "perfect_crystal_r2SCAN": {"space_group": "Fm-3m (225)", "unstrained_cell_to_which_the_indices_refer": {"a_ang": 4.462, "b_ang": 4.462, "c_ang": 4.462, "alpha": 90.0, "beta": 90.0, "gamma": 90.0}, "bulk_modulus_at_fixed_shape_and_sites_GPa": 336, "atoms": [{"element": "C", "neighbours_ang": "6 Ta at 2.231", "bader_charge_e": -2.01}, {"element": "Ta", "neighbours_ang": "6 C at 2.231", "bader_charge_e": 2.01}]}, "run_times": ["r²SCAN relaxation of the perfect crystal, in the DFT code (2 atoms): 20 s on 8 vCPUs (AMD EPYC).", "a search of paths of slip on the learned potential PET-MAD (10 atoms): 31 s on 16 vCPUs (AMD EPYC).", "r²SCAN single points of the perfect crystal, in the DFT code (18 atoms): 75 s on 8 vCPUs (Intel Xeon).", "r²SCAN relaxations and single points along a slip, in the DFT code, 4 runs (18 atoms): 289 to 4,978 s each on 16 vCPUs (AMD EPYC 9755, Intel Xeon).", "PBEsol search for the perfect crystal's volume, in the DFT code (2 atoms): 11 s on 8 vCPUs (AMD EPYC 9755).", "PBEsol single points on r²SCAN's structures, in the DFT code (18 atoms): 327 s on 16 vCPUs (Intel Xeon 6975P-C).", "RPBE search for the perfect crystal's volume, in the DFT code (2 atoms): 12 s on 8 vCPUs (AMD EPYC 9755).", "RPBE single points on r²SCAN's structures, in the DFT code (18 atoms): 320 s on 16 vCPUs (AMD EPYC 9755).", "LDA search for the perfect crystal's volume, in the DFT code (2 atoms): 14 s on 8 vCPUs (AMD EPYC 9755).", "LDA single points on r²SCAN's structures, in the DFT code (18 atoms): 306 s on 16 vCPUs (Intel Xeon)."]}